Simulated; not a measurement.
{"property": "segregation of a dopant, solute or vacancy to a planar fault", "host": "WSi2", "host_structure": "C11b", "fault": "stacking fault on (1 1 0), with a shift of 1/4[1 -1 1]", "guest": "Al on a site of W", "series": ["Guests on sites of W at the stacking fault on (1 1 0), with a shift of 1/4[1 -1 1] in C11b WSi2"], "definition": "A segregation energy is that of the cell with the guest at a site, less that with it at the reference, 12.5 Å from the fault's middle. A negative one means that the fault binds the guest.", "method": "r²SCAN, with plane waves and PAW, in a fixed periodic cell of 132 sites, in which the faults lie 25 Å apart and the guest 9.0 Å from its images. The learned potential PET-MAD, which knows no charge, relaxed 15 starts, with the guest or its neighbours pushed off each site. r²SCAN relaxed every atom, from each ideal site, keeping each start's symmetry. The plane waves faded out smoothly about a cutoff of 330 eV, with Gaussian smearing of 0.2 eV, and energies are taken to zero width. It was relaxed on 3×3×1 k-points, and its energy is on 8×8×2. The DFT code's search for lower electronic states ran on each final structure, on the coarser mesh, and included magnetic ones. PBEsol and RPBE repeated the main sites as single points on r²SCAN's structures, at 330 and 330 eV. The structures were scaled by 0.999 for PBEsol and 1.011 for RPBE, which brings the pure host to that functional's own volume. There is no spin–orbit coupling, and no vibration or temperature. Neighbours are listed out to 3.15 Å, or to 1.22 times the nearest one's distance if that is more.", "known_errors": "These segregation energies haven't been checked against measurements. Wider or longer cells, or denser k-meshes, moved the energies of ten substitutional solutes in nonmagnetic elemental metals by 0.005 eV (5%) on average, and at most by 0.02. Larger cells weren't tried in compounds. A search with three times the starts and no symmetry changed one of 13 cases drawn at random, none of them an interstitial, by over 0.01 eV. That was Ni in TiN, by 0.06, which can leave its site in several directions. A metal's expansion is an estimate, corrected by the finer mesh's stress and a guessed stiffness, and can differ by 0.05 Å from its relaxed structure's.", "segregation_energy_on_the_site_nearest_the_fault's_middle_eV": {"r2SCAN": -0.292, "PBEsol": -0.213, "RPBE": -0.214}, "agreement": "The methods agree on the sign. They span 0.079, or 33% of their mean size.", "sites": [{"height_ang": -1.12, "segregation_energy_eV": {"r2SCAN": -0.292, "PBEsol": -0.213, "RPBE": -0.214}, "r2SCAN": {"without_the_guest": {"neighbours_ang": "4 Si at 2.591, 2 Si at 2.602, 2 Si at 2.608, 2 Si at 2.636", "bader_charge_e": 0.06}, "neighbours_ang": "2 Si at 2.567, 4 Si at 2.575, 2 Si at 2.595, 2 Si at 2.691", "move_off_the_site_ang": 0.03, "bader_charge_e": 2.28, "segregation_on_the_coarser_mesh_eV": -0.382}}, {"height_ang": -3.37, "segregation_energy_eV": {"r2SCAN": -0.219, "PBEsol": -0.203, "RPBE": -0.213}, "r2SCAN": {"without_the_guest": {"neighbours_ang": "8 Si at 2.611, 2 Si at 2.616", "bader_charge_e": 0.1}, "neighbours_ang": "2 Si at 2.596, 2 Si at 2.611, 4 Si at 2.640, 2 Si at 2.724, 2 W at 3.118", "move_off_the_site_ang": 0.11, "bader_charge_e": 2.18, "segregation_on_the_coarser_mesh_eV": -0.232}}, {"height_ang": -5.64, "segregation_energy_eV": {"r2SCAN": 0.013}, "r2SCAN": {"without_the_guest": {"neighbours_ang": "2 Si at 2.604, 4 Si at 2.609, 4 Si at 2.617", "bader_charge_e": 0.08}, "neighbours_ang": "2 Si at 2.609, 7 Si at 2.654, 1 Si at 2.657", "move_off_the_site_ang": 0.01, "bader_charge_e": 2.19, "segregation_on_the_coarser_mesh_eV": 0.02}}, {"height_ang": -10.19, "segregation_energy_eV": {"r2SCAN": 0.007}, "r2SCAN": {"without_the_guest": {"neighbours_ang": "8 Si at 2.611, 2 Si at 2.613", "bader_charge_e": 0.08}, "neighbours_ang": "2 Si at 2.608, 4 Si at 2.651, 2 Si at 2.662, 2 Si at 2.667", "move_off_the_site_ang": 0.01, "bader_charge_e": 2.18, "segregation_on_the_coarser_mesh_eV": 0.009}}, {"height_ang": 12.46, "role": "the reference", "stands_at_eV": 0.0, "r2SCAN": {"without_the_guest": {"neighbours_ang": "10 Si at 2.611", "bader_charge_e": 0.08}, "neighbours_ang": "2 Si at 2.608, 4 Si at 2.651, 4 Si at 2.665", "move_off_the_site_ang": 0.0, "bader_charge_e": 2.18}}], "relaxation_volume_at_the_reference_from_the_cell's_pressure_r2SCAN_ang3": 2.7, "clean_fault_r2SCAN": {"energy_mJ_per_m2": 518, "expansion_along_the_normal_ang": -0.06, "volume_for_each_site_ang3": 13.38}, "perfect_crystal_r2SCAN": {"space_group": "I4/mmm (139)", "unstrained_cell_to_which_the_indices_refer": {"a_ang": 3.211, "b_ang": 3.211, "c_ang": 7.804, "alpha": 90.0, "beta": 90.0, "gamma": 90.0}, "bulk_modulus_at_fixed_shape_and_sites_GPa": 237}, "structures_r2SCAN": {"about": "The atoms are those nearest the guest, in Å from it, with z along the fault's normal.", "cell_ang": [[9.029, 0.0, 0.0], [4.46, 7.85, 0.0], [-2.257, 0.0, 24.918]], "at_a_height_of_-1.12_ang": ["Al 0.000 0.000 0.000", "Si -1.128 -0.650 -2.211", "Si 1.128 0.651 -2.213", "Si -0.003 -2.573 0.030", "Si -2.205 -1.328 0.050", "Si 0.005 2.576 0.030", "Si 2.206 1.330 0.051", "Si 0.020 -1.321 2.233", "Si -0.019 1.322 2.233", "Si 2.324 -1.354 0.041", "Si -2.325 1.356 0.041", "W -1.153 1.954 -2.220", "W 1.153 -1.954 -2.220", "W -2.252 -0.008 2.261", "W 2.253 0.011 2.263", "Si -1.110 -3.274 -2.233", "Si 1.111 3.275 -2.234", "Si -3.409 0.654 -2.230", "Si -2.256 -2.603 2.273", "Si 3.410 -0.654 -2.230", "Si 2.257 2.606 2.273", "Si 2.263 -2.614 2.279", "Si -2.263 2.616 2.280", "W 0.001 0.000 -4.492", "W 3.373 1.969 -2.237", "W -3.373 -1.969 -2.238", "W -2.230 -3.924 0.024", "W -4.515 0.001 0.041", "Si -1.146 0.654 4.520", "Si 1.147 -0.652 4.521"], "at_the_reference": ["Al 0.000 0.000 0.000", "Si -2.254 -1.312 0.000", "Si 2.254 1.312 0.000", "Si -0.042 2.650 0.000", "Si -2.284 1.345 0.000", "Si 2.284 -1.345 0.000", "Si 0.042 -2.650 0.000", "Si -1.114 -0.649 2.332", "Si -1.115 -0.648 -2.332", "Si 1.115 0.648 2.332", "Si 1.114 0.649 -2.332", "W -1.135 1.950 2.259", "W 1.135 -1.950 -2.259", "W -1.135 1.951 -2.260", "W 1.135 -1.951 2.260", "Si -3.403 0.652 2.281", "Si 1.114 3.281 2.281", "Si -1.114 -3.281 -2.281", "Si 3.403 -0.652 -2.281", "Si -3.403 0.653 -2.281", "Si 1.113 3.281 -2.281", "Si -1.113 -3.281 2.281", "Si 3.403 -0.653 2.281", "W -3.360 -1.956 2.273", "W -3.360 -1.955 -2.273", "W 3.360 1.955 2.273", "W 3.360 1.956 -2.273", "W 2.230 3.925 0.000", "W 4.514 0.000 0.000", "W -2.284 3.925 0.000"]}, "run_times": ["r²SCAN relaxation of the perfect crystal, in the DFT code (3 atoms): 45 s on 8 vCPUs (AMD EPYC).", "a search of a boundary's structures on the learned potential PET-MAD (33 atoms): 40 s on 16 vCPUs (Intel Xeon).", "r²SCAN relaxation of a fault, with single points of it and of the perfect crystal, in the DFT code (33 atoms): 418 s on 16 vCPUs (AMD EPYC).", "a search of a guest's sites and forms on the learned potential PET-MAD (132 atoms): 44 s on 16 vCPUs (AMD EPYC).", "r²SCAN runs of the wide cell without a guest, in the DFT code, 2 runs (132 atoms): 115 to 252 s each on 16 vCPUs (AMD EPYC).", "r²SCAN relaxation and single point of a guest at one site, in the DFT code, 5 runs (132 atoms): 535 to 1,840 s each on 16 vCPUs (AMD EPYC, Intel Xeon).", "PBEsol search for the perfect crystal's volume, in the DFT code (3 atoms): 11 s on 8 vCPUs (AMD EPYC).", "PBEsol single points on r²SCAN's structures, in the DFT code, 3 runs (132 atoms): 350 to 527 s each on 16 vCPUs (AMD EPYC, Intel Xeon, Intel Xeon 6975P-C).", "RPBE search for the perfect crystal's volume, in the DFT code (3 atoms): 21 s on 8 vCPUs (AMD EPYC).", "RPBE single points on r²SCAN's structures, in the DFT code, 3 runs (132 atoms): 406 to 536 s each on 16 vCPUs (Intel Xeon, Intel Xeon 6975P-C)."]}